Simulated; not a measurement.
{"formula": "NbAsO4", "space_group": "P-1", "property": "elastic stiffness", "method": {"name": "r²SCAN, from the stresses under strains of about 1% with the atoms relaxed, at 0 K", "program": "dft", "known_error": "In our tests of r²SCAN on semiconductors and insulators without moments, the bulk modulus was typically 6% from the measured one (167 crystals), and the shear modulus 4%, mostly too high (57)."}, "notes": ["The constants are the independent ones, in Voigt's notation, with x along a and y in the plane of a and b.", "The first three moduli are a polycrystal's, as Hill's means of Reuss's and Voigt's bounds, and they give the sound speeds and the Debye temperature. The hydrostatic bulk modulus is a single crystal's, in the limit of zero pressure. The minimum conductivity is Cahill's estimate of what vibrations alone would carry in the same solid fully disordered, at high temperature, and isn't the crystal's.", "An elastically stable crystal can still have unstable vibrations.", "The remaining notes are on the crystal's structure and ground state.", "The gap in r²SCAN is typically 20 to 30% too narrow, by our tests."], "structure": {"cell": {"a": 5.44, "b": 7.594, "c": 8.227, "alpha": 102.59, "beta": 91.48, "gamma": 92.86}, "sites": [["Nb", "2i", 0.2337, 0.3371, 0.1951], ["Nb", "2i", 0.2465, 0.3322, 0.6696], ["As", "2i", 0.1289, 0.8604, 0.1378], ["As", "2i", 0.2952, 0.8779, 0.6698], ["O", "2i", 0.0219, 0.9211, 0.8133], ["O", "2i", 0.0647, 0.8068, 0.3305], ["O", "2i", 0.0707, 0.551, 0.7463], ["O", "2i", 0.1483, 0.2784, 0.9586], ["O", "2i", 0.2696, 0.3367, 0.4522], ["O", "2i", 0.3979, 0.1024, 0.6756], ["O", "2i", 0.4449, 0.5385, 0.2144], ["O", "2i", 0.4875, 0.161, 0.1796]], "relaxed_in": "r²SCAN", "starting_structure": "a guess, made by putting other elements into another crystal's structure, and relaxing or resizing it with learned potentials"}, "values": {"bulk_modulus_GPa": 44.4, "shear_modulus_GPa": 38.0, "young_modulus_GPa": 88.6, "poisson_ratio": 0.17, "elastically_stable": true, "elastic_constants_GPa": {"C11": 115, "C12": 25.7, "C13": 29.7, "C22": 129, "C23": 2.0, "C33": 68.2, "C44": 27.8, "C55": 36.2, "C66": 54.2, "C14": 7.0, "C15": 8.1, "C16": 3.8, "C24": -6.8, "C25": -0.7, "C26": -0.1, "C34": 7.9, "C35": 7.4, "C36": -0.9, "C45": -1.1, "C46": 2.1, "C56": 1.6}, "density_g_per_cm3": 4.65, "hydrostatic_bulk_modulus_GPa": 41.4, "bulk_modulus_bounds_GPa": [41.4, 47.4], "shear_modulus_bounds_GPa": [35.3, 40.6], "universal_anisotropy_index": 0.9, "bulk_over_shear_modulus": 1.17, "young_moduli_along_x_y_z_GPa": [95.1, 120, 58.1], "linear_compressibilities_along_x_y_z_per_TPa": [4.25, 6.49, 13.4], "longitudinal_sound_speed_km_per_s": 4.52, "transverse_sound_speed_km_per_s": 2.86, "mean_sound_speed_km_per_s": 3.14, "debye_temperature_K": 390, "minimum_lattice_thermal_conductivity_W_per_m_K": 0.99}, "ground_state": {"method": "r²SCAN", "program": "dft", "energy_above_hull_meV_per_atom": 19, "magnetic_order": "none"}, "run_times": {"this_property": ["r²SCAN relaxation in a fixed cell for the elastic constants, 13 runs (24 atoms, 60 k-points): from 21 s to 50 s (both of those: 7 steps) on 16 vCPUs, summing to 8.7 min."]}}